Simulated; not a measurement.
{"what": "Exchange of hydroxide, oxide or water for HF, to give Cr(VI) with 4 × fluoride, at a net charge of 0", "ligand": {"name": "fluoride", "as_a_neutral_molecule": "HF", "SMILES_without_its_movable_protons,_and_with_its_donors_numbered": "[F-:1]"}, "about": "An equilibrium in water at 25 °C and infinite dilution, of the sort that decides what wet etches, cleans and polishes dissolve and keep in solution. A complex here has one central atom, and is given in its lowest form found, with whatever number of bound waters that has. Ions and ligands are crossed to fill series, so many of these species would really precipitate, polymerise or react further, or form too slowly to be seen, and none of that is considered.", "series": ["Exchange of hydroxide, oxide or water for HF, to give M(VI) with 4 × fluoride, at a net charge of 0", "Exchange of hydroxide, oxide or water for L, with a charge of 0, to give Cr(VI) with 4 × L, at a net charge of 0", "Exchange of hydroxide, oxide or water for HF, to give Cr(VI) with n × fluoride, at a net charge of 0", "Exchange of hydroxide, oxide or water for HF, to give Cr(VI) with 4 × fluoride, at a net charge of q"], "method": "The learned potential OrbMol-v2, with a cheap continuum and corrections from DFT, searched the number of bound waters, the donors, the protons' places, the shape and the conformation. The lowest forms were then relaxed in B3LYP-D4 by PySCF, in C-PCM water with SMD's radii, with def2-SVP on H to F, def2-TZVP on heavier atoms (less the main groups' f functions), and diffuse functions on N, chalcogens and halogens.", "no_result": "No stable form of Cr(VI) with 3 × fluoride, at a net charge of 0, was found. As DFT relaxed it: in 9 attempts, a ligand came off the centre. That doesn't show that there is none.", "run_times": ["a search by a learned potential (OrbMol-v2, with a cheap continuum), with single points and forces by B3LYP-D4 in C-PCM water in PySCF, 2 runs (9 to 10 atoms): 77 to 105 s each on 8 vCPUs (AMD EPYC).", "relaxation of the likeliest forms by B3LYP-D4 in C-PCM water, in PySCF, 4 runs (2 to 10 atoms): 16 to 349 s each on 4 vCPUs (AMD EPYC, Intel Xeon).", "a search by a learned potential (OrbMol-v2, with a cheap continuum), with single points by B3LYP-D4 in C-PCM water in PySCF, 2 runs (2 to 3 atoms): 18 to 21 s each on 8 vCPUs (AMD EPYC).", "vibrations by B3LYP-D4 in C-PCM water, in PySCF, 4 runs (2 to 9 atoms): 5 to 240 s each on 4 vCPUs (AMD EPYC, Intel Xeon).", "def2-TZVPD single points in PySCF, in four functionals in SMD water, and in ωB97M-V also in C-PCM and a vacuum, 5 runs (2 to 9 atoms): 9 to 262 s each on 4 vCPUs (AMD EPYC, Intel Xeon).", "a search of outer waters by a learned potential (OrbMol-v2, with a cheap continuum), 4 runs (38 to 45 atoms): 374 to 795 s each on 32 vCPUs (AMD EPYC, Intel Xeon).", "relaxation with outer waters by B3LYP-D4 in C-PCM water, in PySCF, 5 runs (38 to 45 atoms): 313 to 2,451 s each on 16 vCPUs (AMD EPYC, Intel Xeon).", "vibrations with outer waters by B3LYP-D4 in C-PCM water, in PySCF, 5 runs (38 to 45 atoms): 856 to 1,131 s each on 32 vCPUs (AMD EPYC).", "def2-TZVPD single points in PySCF, in three functionals in SMD water, 3 runs (38 atoms): 551 to 857 s each on 8 vCPUs (AMD EPYC, Intel Xeon).", "a search of outer waters by a learned potential (OrbMol-v2, with a cheap continuum), with a closed-shell stand-in for the centre (45 atoms): 1,239 s on 32 vCPUs (AMD EPYC).", "def2-TZVPD single points in PySCF, in three functionals in SMD water (45 atoms): 1,336 s on 16 vCPUs (AMD EPYC)."]}